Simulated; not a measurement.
{"property": "segregation of a dopant, solute or vacancy to a planar fault", "host": "Al3Sc", "host_structure": "L1₂", "fault": "antiphase boundary on (1 1 1), with a shift of 1/2[1 -1 0]", "guest": "Ga on a site of Sc", "series": ["Guests on sites of Sc at the antiphase boundary on (1 1 1), with a shift of 1/2[1 -1 0] in L1₂ Al3Sc"], "definition": "A segregation energy is that of the cell with the guest at a site, less that with it at the reference, 10.6 Å from the fault's middle. A negative one means that the fault binds the guest.", "method": "r²SCAN in VASP 6.6.1, with plane waves and PAW, in a fixed periodic cell of 120 sites, in which the faults lie 24 Å apart and the guest 10.0 Å from its images. The learned potential PET-MAD, which knows no charge, relaxed 15 starts, with the guest or its neighbours pushed off each site. r²SCAN relaxed every atom, from each ideal site, with no shake to break a start's symmetry. It took the PAW files Sc_sv, Al and Ga_d, and our own optimiser moved the atoms. Any Bader charges are critic2's, on VASP's grid, and any moments are within the PAW spheres. The plane waves had a cutoff of 350 eV, with Gaussian smearing of 0.2 eV, and energies are taken to zero width. It was relaxed on 3×3×1 k-points, and its energy is on 7×7×2. Each final structure was run with and without spin, on the coarser mesh, and the lower state kept. PBEsol and RPBE repeated the main sites as single points on r²SCAN's structures, at 350 and 350 eV. The structures were scaled by 0.997 for PBEsol and 1.012 for RPBE, which brings the pure host to that functional's own volume. There is no spin–orbit coupling, and no vibration or temperature. Neighbours are listed out to 3.52 Å, or to 1.22 times the nearest one's distance if that is more. The clean fault's and the perfect crystal's values are from smaller cells, with their own meshes and cutoffs.", "known_errors": "These segregation energies haven't been checked against measurements. Wider or longer cells, or denser k-meshes, moved the energies of ten substitutional solutes in nonmagnetic elemental metals by 0.005 eV (5%) on average, and at most by 0.02. Larger cells weren't tried in compounds. A search with three times the starts and no symmetry changed one of 13 cases drawn at random, none of them an interstitial, by over 0.01 eV. That was Ni in TiN, by 0.06, which can leave its site in several directions. A metal's expansion is an estimate, corrected by the finer mesh's stress and a guessed stiffness, and can differ by 0.05 Å from its relaxed structure's. Any checks and tests that are quoted were made in another program, our DFT code, on like cells. On six nonmagnetic solutes in metals, the two programs' segregation energies differed on average by 0.005 eV (6%) in r²SCAN, and 0.006 (9%) in PBEsol and RPBE.", "doubts": ["Some of these results are doubtful; see the notes after them."], "segregation_energy_on_the_site_nearest_the_fault's_middle_eV": {"r2SCAN": -0.811, "PBEsol": -0.707, "RPBE": -0.621}, "agreement": "The methods agree on the sign. They span 0.19, or 27% of their mean size.", "sites": [{"height_ang": -1.25, "segregation_energy_eV": {"r2SCAN": -0.811, "PBEsol": -0.707, "RPBE": -0.621}, "r2SCAN": {"without_the_guest": {"neighbours_ang": "1 Al at 2.818, 2 Al at 2.831, 4 Al at 2.893, 2 Al at 2.900, 2 Al at 3.034, 1 Sc at 3.127"}, "neighbours_ang": "2 Al at 2.808, 1 Al at 2.843, 2 Al at 2.859, 2 Al at 2.870, 1 Sc at 2.875, 2 Al at 2.923, 2 Al at 2.949", "move_off_the_site_ang": 0.27, "bader_charge_e": -0.7, "segregation_on_the_coarser_mesh_eV": -0.818}}, {"height_ang": -3.52, "segregation_energy_eV": {"r2SCAN": -0.187, "PBEsol": -0.188, "RPBE": -0.173}, "r2SCAN": {"without_the_guest": {"neighbours_ang": "6 Al at 2.889, 3 Al at 2.907, 1 Al at 2.929, 2 Al at 2.984"}, "neighbours_ang": "1 Al at 2.787, 2 Al at 2.839, 2 Al at 2.856, 2 Al at 2.861, 2 Al at 2.869, 2 Al at 2.989, 1 Al at 2.996", "move_off_the_site_ang": 0.18, "bader_charge_e": -0.5, "segregation_on_the_coarser_mesh_eV": -0.19}}, {"height_ang": -5.89, "segregation_energy_eV": {"r2SCAN": -0.008}, "r2SCAN": {"without_the_guest": {"neighbours_ang": "1 Al at 2.879, 8 Al at 2.889, 3 Al at 2.902"}, "neighbours_ang": "1 Al at 2.814, 2 Al at 2.828, 4 Al at 2.844, 2 Al at 2.853, 2 Al at 2.881, 1 Al at 2.886", "move_off_the_site_ang": 0.03, "bader_charge_e": -0.5, "segregation_on_the_coarser_mesh_eV": 0.038}}, {"height_ang": -8.27, "segregation_energy_eV": {"r2SCAN": -0.038}, "r2SCAN": {"without_the_guest": {"neighbours_ang": "3 Al at 2.883, 6 Al at 2.889, 3 Al at 2.899"}, "neighbours_ang": "3 Al at 2.833, 6 Al at 2.849, 2 Al at 2.876, 1 Al at 2.881", "move_off_the_site_ang": 0.05, "bader_charge_e": -0.5, "segregation_on_the_coarser_mesh_eV": -0.016}}, {"height_ang": -10.63, "role": "the reference", "stands_at_eV": 0.0, "r2SCAN": {"without_the_guest": {"neighbours_ang": "10 Al at 2.890, 2 Al at 2.895"}, "neighbours_ang": "6 Al at 2.850, 3 Al at 2.856, 3 Al at 2.861", "move_off_the_site_ang": 0.0, "bader_charge_e": -0.5}}], "change_in_the_fault's_energy_for_each_percent_of_those_sites_mJ_per_m2": {"about": "It's an estimate for dilute guests spread at random, with no segregation. One part sums the energies on the 6 atomic planes of Sc nearest the fault, and is uncertain by about 1.3, from the reference alone. The other is from the fault's own stress, as each per cent changes the lattice by +0.003%, taken as alike along all axes.", "r2SCAN": -11.2, "its_parts": {"from_the_sites": -11.1, "from_the_lattice": 0.0}}, "relaxation_volume_at_the_reference_from_the_cell's_pressure_r2SCAN_ang3": 0.7, "clean_fault_r2SCAN": {"energy_mJ_per_m2": 604, "expansion_along_the_normal_ang": 0.19, "volume_for_each_site_ang3": 17.21}, "perfect_crystal_r2SCAN": {"space_group": "Pm-3m (221)", "unstrained_cell_to_which_the_indices_refer": {"a_ang": 4.086, "b_ang": 4.086, "c_ang": 4.086, "alpha": 90.0, "beta": 90.0, "gamma": 90.0}, "bulk_modulus_at_fixed_shape_and_sites_GPa": 94}, "structures_r2SCAN": {"about": "The atoms are those nearest the guest, in Å from it, with z along the fault's normal.", "cell_ang": [[8.668, -5.004, 0.0], [0.0, 10.009, 0.0], [-1.323, -0.764, 23.809]], "at_a_height_of_-1.25_ang": ["Ga 0.000 0.000 0.000", "Al 2.806 -0.062 -0.063", "Al 1.350 2.461 -0.063", "Al 1.314 0.758 -2.405", "Al 1.349 -2.520 -0.098", "Al -1.508 2.428 -0.098", "Al 1.482 -0.877 2.295", "Al -0.019 1.722 2.295", "Sc -1.391 -0.803 2.384", "Al -1.519 -2.495 -0.104", "Al -2.920 -0.068 -0.104", "Al -1.514 0.742 -2.420", "Al -0.114 -1.682 -2.420", "Al 0.025 -3.331 2.277", "Al -2.872 1.687 2.277", "Al 2.893 1.670 2.269", "Sc 2.826 -1.754 -2.519", "Sc -0.106 3.324 -2.519", "Sc -3.043 -1.757 -2.544", "Al 4.244 2.451 -0.115", "Al -2.873 -3.312 2.225", "Al -4.305 -0.832 2.225", "Al 4.200 0.763 -2.513", "Al 2.761 3.256 -2.513", "Al 2.912 -3.349 2.233", "Al -1.445 4.197 2.233", "Al 4.274 -2.553 -0.060", "Al -0.074 4.978 -0.060", "Al 0.024 -1.657 4.708", "Al -1.423 0.849 4.708"], "at_the_reference": ["Ga 0.000 0.000 0.000", "Al 1.423 2.467 0.004", "Al 2.848 -0.001 0.004", "Al 1.423 -2.470 0.005", "Al -1.427 2.467 0.005", "Al -1.425 -2.470 0.002", "Al -2.852 0.001 0.002", "Al 1.427 0.824 -2.332", "Al -0.002 -1.652 -2.331", "Al -1.431 0.824 -2.331", "Al -1.428 -0.824 2.337", "Al 1.423 -0.824 2.342", "Al -0.002 1.645 2.342", "Sc 2.912 1.681 2.366", "Sc 2.912 -1.683 -2.369", "Sc -0.002 3.363 -2.369", "Sc -0.003 -3.368 2.366", "Sc -2.918 1.681 2.366", "Sc -2.917 -1.684 -2.368", "Al 4.325 0.824 -2.360", "Al 2.876 3.333 -2.360", "Al 1.447 -4.161 -2.360", "Al -2.880 3.333 -2.360", "Al 4.331 2.501 0.004", "Al -1.454 -0.839 -4.716", "Al -0.002 5.005 0.003", "Al 4.334 -2.504 0.003", "Al -1.453 0.840 4.716", "Al 0.001 -1.678 4.716", "Al -1.457 4.160 2.372"]}, "notes_on_the_results": {"doubts": ["The two farthest sites differ by 0.038 eV, or 5% of the largest energy near the fault, so the reference is that uncertain."]}, "run_times": ["r²SCAN relaxation of the perfect crystal, in VASP (4 atoms): 449 s on 16 vCPUs (AMD EPYC).", "a search of a boundary's structures on the learned potential PET-MAD (40 atoms): 44 s on 16 vCPUs (AMD EPYC).", "r²SCAN relaxation of a fault, with single points of it and of the perfect crystal, in VASP (40 atoms): 6,712 s on 32 vCPUs (AMD EPYC).", "a search of a guest's sites and forms on the learned potential PET-MAD (120 atoms): 56 s on 16 vCPUs (AMD EPYC).", "r²SCAN runs of the wide cell without a guest, in VASP, 2 runs (120 atoms): 6,314 to 8,049 s each on 32 vCPUs (AMD EPYC).", "r²SCAN relaxation and single point of a guest at one site, in VASP, 5 runs (120 atoms): 5,469 to 11,480 s each on 32 vCPUs (AMD EPYC).", "PBEsol search for the perfect crystal's volume, in VASP (4 atoms): 79 s on 16 vCPUs (AMD EPYC).", "PBEsol single points on r²SCAN's structures, in VASP, 3 runs (120 atoms): 2,256 to 2,839 s each on 32 vCPUs (AMD EPYC, Intel Xeon).", "RPBE search for the perfect crystal's volume, in VASP (4 atoms): 104 s on 16 vCPUs (AMD EPYC).", "RPBE single points on r²SCAN's structures, in VASP, 3 runs (120 atoms): 2,134 to 2,344 s each on 32 vCPUs (AMD EPYC, Intel Xeon)."]}